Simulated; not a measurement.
{"series": "Local modes of C_Si–Ga_Si(-1) across hosts", "what_changes": "the host", "about": "These values are gathered from the members' own records, and the series may have further members that aren't given here. A pair of members is compared in the methods that have both. The methods disagree on it if two put it in opposite orders, each by more than any stated margin, and it's otherwise too close to tell if one is within that margin. Signs are counted likewise. A percentage is null where the mean size is within the margin. Agreement between methods doesn't show that they're right.", "quantities": [{"quantity": "the harmonic wavenumber of the highest local vibrational mode of the defect's light atoms and their neighbours, in cm⁻¹", "methods_and_checks": ["Plane-wave PAW DFT in VASP, by finite displacements, in cells of 64 to 224 sites. Each method relaxes the defect itself, on one fixed lattice. A mode counts as local only outside the host's phonon bands, so a defect with none may still vibrate faster than one whose mode lies in a gap between them. Another method's value is for the mode that is highest in r²SCAN, though it may not be that method's own highest. It's r²SCAN's value times their ratio, which may be from a smaller cell or fewer k-points. A small v is a vacancy. For modes of heavier atoms, r²SCAN passed a check against 45 measured lines in semiconductors, with none in an oxide. It found no mode for one. Its harmonic values of the rest were 2.0% off on average and 9% at worst, and its changes between defects in one host were 8% off, with the right sign in 269 of the 270 that were over 3%. HSE06 was about 2% off, and PBEsol and RPBE 3 to 4% too low."], "members": [{"member": "4H-SiC", "note": "In r²SCAN it lies in the gap between the host's phonon bands, from 627 to 740 cm⁻¹. It's mostly a motion of the atoms about the light ones.", "r²SCAN": 706.0, "HSE06": 710.0, "PBEsol": 695.0}, {"member": "silicon", "note": "In r²SCAN it lies 24% above the host's phonon bands. The light atom with the largest share is C (81%), which is nearest to Si at 1.97 Å and Si at 1.97 Å.", "r²SCAN": 644.0, "HSE06": 664.0, "PBEsol": 649.0, "RPBE": 644.0}, {"member": "α-quartz SiO₂", "note": "In r²SCAN it lies 1% above the host's phonon bands, but so near them that the longest longitudinal optical waves, which the cell lacks, may reach it. The light atom with the largest share is C (35%), which is nearest to O at 1.33 Å and O at 1.41 Å.", "r²SCAN": 1239.0, "HSE06": 1275.0, "PBEsol": 1219.0, "RPBE": 1201.0}], "agreement": {"margin": 10.0, "all methods": {"on_each_member's_sign": {"agree": 3, "disagree": 0}, "on_each_pair's_order": {"agree": 3, "disagree": 0}}, "HSE06 against r²SCAN": {"on_each_member's_sign": {"agree": 3, "disagree": 0}, "on_each_pair's_order": {"agree": 3, "disagree": 0}, "mean_difference": 20.0, "mean_absolute_difference_as_percent_of_the_mean_size": 2.3, "mean_absolute_difference_in_changes_between_members_as_percent_of_their_mean_size": 5.4}, "PBEsol against r²SCAN": {"on_each_member's_sign": {"agree": 3, "disagree": 0}, "on_each_pair's_order": {"agree": 3, "disagree": 0}, "mean_difference": -8.67, "mean_absolute_difference_as_percent_of_the_mean_size": 1.4, "mean_absolute_difference_in_changes_between_members_as_percent_of_their_mean_size": 4.2}, "RPBE against r²SCAN": {"on_each_member's_sign": {"agree": 2, "disagree": 0}, "on_each_pair's_order": {"agree": 1, "disagree": 0}, "mean_difference": -19.0, "mean_absolute_difference_as_percent_of_the_mean_size": 2.0, "mean_absolute_difference_in_changes_between_members_as_percent_of_their_mean_size": 6.4}}}]}